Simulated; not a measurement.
{"series": "The clean faces of RuSi in Pm-3m (221)", "what_changes": "the face and its ending", "about": "These values are gathered from the members' own records, and the series may have further members that aren't given here. A pair of members is compared in the methods that have both. The methods disagree on it if two put it in opposite orders, each by more than any stated margin, and it's otherwise too close to tell if one is within that margin. Signs are counted likewise. A percentage is null where the mean size is within the margin. Agreement between methods doesn't show that they're right.", "quantities": [{"quantity": "the surface energy, in J/m²", "methods_and_checks": ["Plane-wave PAW DFT, with no Hubbard U or spin–orbit coupling. rev-vdW-DF2 made the structures, and the other functionals are single points on those. Each energy had a search for lower electronic states, and is extrapolated to no smearing. optB88-vdW is close kin to rev-vdW-DF2, so their agreement shows little, and RPBE has no dispersion, which leaves layered and molecular crystals strained or unbound. Each slab is at least 12 Å thick, with the same ending on both sides and its middle held, and was shaken and relaxed in the face's smallest cell, so no larger reconstruction was searched. optB88-vdW and RPBE have spin on a slab only where rev-vdW-DF2 found a moment. Only up to nine faces with the smallest cells were tried, and none whose two sides can't be alike. Surface energies are at the middle of the range of chemical potentials, whose limits are where the film lies beside its neighbours among the solids that were calculated, by each functional's static energies. The indices are those of a cell with sides of 2.931, 2.931 and 2.931 Å. These surface energies and work functions haven't been checked against measurements."], "members": [{"member": "(110), whose outer planes as cut, with their depths in Å, are RuSi 0.0; RuSi 2.1; RuSi 4.1; RuSi 6.2", "rev-vdW-DF2": 1.86, "r²SCAN+rVV10": 2.06, "optB88-vdW": 1.64, "RPBE": 1.39}, {"member": "(111), ending 1, whose outer planes as cut, with their depths in Å, are Si 0.0; Ru 0.8; Si 1.7; Ru 2.5", "rev-vdW-DF2": 2.09, "r²SCAN+rVV10": 2.34, "optB88-vdW": 1.89, "RPBE": 1.71}, {"member": "(211), whose outer planes as cut, with their depths in Å, are RuSi 0.0; RuSi 1.2; RuSi 2.4; RuSi 3.6", "rev-vdW-DF2": 2.16, "r²SCAN+rVV10": 2.37, "optB88-vdW": 1.93, "RPBE": 1.71}, {"member": "(210), ending 1, whose outer planes as cut, with their depths in Å, are Si 0.0; Ru 0.7; Si 1.3; Ru 2.0", "rev-vdW-DF2": 2.32, "r²SCAN+rVV10": 2.55, "optB88-vdW": 2.12, "RPBE": 1.93}, {"member": "(111), ending 2, whose outer planes as cut, with their depths in Å, are Ru 0.0; Si 0.8; Ru 1.7; Si 2.5", "rev-vdW-DF2": 2.41, "r²SCAN+rVV10": 2.63, "optB88-vdW": 2.12, "RPBE": 1.88}, {"member": "(210), ending 2, whose outer planes as cut, with their depths in Å, are Ru 0.0; Si 0.7; Ru 1.3; Si 2.0", "rev-vdW-DF2": 2.51, "r²SCAN+rVV10": 2.73, "optB88-vdW": 2.24, "RPBE": 1.97}, {"member": "(100), ending 1, whose outer planes as cut, with their depths in Å, are Si 0.0; Ru 1.5; Si 2.9; Ru 4.4", "rev-vdW-DF2": 3.03, "r²SCAN+rVV10": 3.43, "optB88-vdW": 2.84, "RPBE": 2.72}, {"member": "(100), ending 2, whose outer planes as cut, with their depths in Å, are Ru 0.0; Si 1.5; Ru 2.9; Si 4.4", "rev-vdW-DF2": 3.17, "r²SCAN+rVV10": 3.44, "optB88-vdW": 2.85, "RPBE": 2.58}], "agreement": {"margin": 0.03, "all methods": {"on_each_member's_sign": {"agree": 8, "disagree": 0}, "on_each_pair's_order": {"agree": 25, "disagree": 2, "too_close_to_tell": 1}}, "r²SCAN+rVV10 against rev-vdW-DF2": {"on_each_member's_sign": {"agree": 8, "disagree": 0}, "on_each_pair's_order": {"agree": 26, "disagree": 0, "too_close_to_tell": 2}, "mean_difference": 0.25, "mean_absolute_difference_as_percent_of_the_mean_size": 10.2, "mean_absolute_difference_in_changes_between_members_as_percent_of_their_mean_size": 12.0}, "optB88-vdW against rev-vdW-DF2": {"on_each_member's_sign": {"agree": 8, "disagree": 0}, "on_each_pair's_order": {"agree": 26, "disagree": 0, "too_close_to_tell": 2}, "mean_difference": -0.24, "mean_absolute_difference_as_percent_of_the_mean_size": 9.8, "mean_absolute_difference_in_changes_between_members_as_percent_of_their_mean_size": 10.5}, "RPBE against rev-vdW-DF2": {"on_each_member's_sign": {"agree": 8, "disagree": 0}, "on_each_pair's_order": {"agree": 25, "disagree": 2, "too_close_to_tell": 1}, "mean_difference": -0.457, "mean_absolute_difference_as_percent_of_the_mean_size": 18.7, "mean_absolute_difference_in_changes_between_members_as_percent_of_their_mean_size": 21.3}}}]}